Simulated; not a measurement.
{"subject": "a clean grain boundary", "material": "NiSi2 (fluorite)", "boundary": "Σ29 (423)[11-2] symmetric tilt boundary", "method": "Plane-wave PAW DFT in our DFT code, at 0 K, without vibrations or spin–orbit coupling. The cell is a periodic bicrystal of 156 atoms, with two equivalent boundaries about 13 Å apart. r²SCAN relaxed its atoms (to 0.01 eV/Å, from a shaken start in place of the program's test for saddles) and its third vector, with the other two held at r²SCAN's bulk lattice. The boundary's energy is the bicrystal's excess over the perfect crystal, on the same k-points in the plane. The work of separation is the energy to part one boundary into two faces in the same repeat, so it has no plastic work and no larger reconstruction. The faces are as the cut leaves them, and may keep part of the boundary. r²SCAN relaxed the faces on a coarser mesh, and their energy is on the bicrystal's. The values in PBEsol and RPBE are single points on r²SCAN's structures, scaled evenly to each method's own bulk volume. The bicrystal's mesh has 44 k-points, a Gaussian smearing of 0.15 eV is extrapolated to none, and the smooth cutoff's middle is 480 eV in r²SCAN, 450 eV in PBEsol and 450 eV in RPBE. The search for lower electronic states was on for these energies.", "search": "Potentials only proposed the structures. 7,150 trials, many with annealing, varied the grains' slide and the boundary's number of atoms, in one coincidence cell alone, at the crystal's own composition. Most ran on the learned potential NEP89, and the learned potential PET-MAD ranked the best. The first two searches, which were independent, did not end on the same energy. r²SCAN relaxed 4 candidates, and this is the lowest that ended soundly, or the simplest within 0.003 J/m² plus 0.7% of it. The cut is the weakest that the potential found among 126 flat and wavy ones.", "lab_check": "Our energies of conducting compounds' boundaries have no lab check, as we found no usable measurement.", "our_tests": "These are of samples from all our crystals. Of 62 boundaries searched again, about three times as long and from other seeds, 4 fell by 3 to 5% in energy and no other by over 1%. In 30, grains 1.7 times as thick changed the energy by 1.3% on average (at most 6.5%), and the excess volume by 0.03 Å (10% of its mean). Relaxing 13 again, with no symmetry and the program's own tolerances and test for saddles, left 12 within 0.5%, while one grain of the other transformed. On six, VASP's r²SCAN was within 3% of our DFT code's in the work of separation, and in the energy within 4%, or 0.003 J/m² for a twin of 0.02.", "doubts": ["Its work of separation is an upper bound, as a larger repeat or a further search may find a weaker cut."], "geometry": {"relation": "The upper grain is the lower one turned by 180° about the boundary's normal.", "disorientation_deg": 46.4, "lower_grain's_directions": {"x": "[11-2]", "y": "[-7 11 2]"}, "r²SCAN_lattice_constants_A": [5.386, 5.386, 5.386], "in_series": ["symmetric tilt about [11-2], at 149.6° (the tilt angle, which is 0° on (1-10))"]}, "boundary_energy_J_m2": {"r²SCAN": 1.02, "PBEsol": 1.023, "RPBE": 0.879}, "work_of_separation_J_m2": {"r²SCAN": 1.59, "PBEsol": 1.81, "RPBE": 1.18}, "agreement": "The methods agree on the sign of the boundary's energy, and span 14% of r²SCAN's value. The methods agree on the sign of the work of separation, and span 40% of r²SCAN's value.", "r²SCAN_form": {"about": "A bond joins unlike atoms within 2.92 Å, so any between like atoms go uncounted. An atom is disturbed if its nearest shells, of twelve or more atoms, lie, as a root mean square, over a tenth of the shortest bond from their places in either grain. A hole's radius is the distance from its middle to the nearest nucleus. Counts are for one boundary.", "excess_volume_A3_per_A2": 0.4, "repeat_in_coincidence_cells": 1, "repeat's_area_A2": 78.1, "the_boundary's_plane_is": "no mirror or glide plane", "disturbed_atoms_per_nm2": 53.8, "net_bonds_missing_per_nm2": 11.5, "bonds_cut_in_separation_per_nm2": 10.2, "shortest_distances_A": {"bicrystal": {"Ni–Ni": 2.74, "Ni–Si": 2.2, "Si–Si": 2.31}, "bulk": {"Ni–Ni": 3.81, "Ni–Si": 2.33, "Si–Si": 2.69}}, "roomiest_hole's_radius_A": {"bicrystal": 2.44, "bulk": 2.33}}, "r²SCAN_sites": {"about": "The 12 most disturbed of the boundary's unlike sites, and then the bulk's.", "columns": ["element", "height_over_the_boundary_A", "in_each_repeat", "bonds", "shortest_bond_A", "mean_bond_A", "voronoi_volume_A3", "bader_charge_e"], "rows": [["Si", 0.59, 1, 3, 2.3, 2.35, 16.3, 0.3], ["Ni", 0.5, 1, 6, 2.2, 2.28, 13.1, -0.84], ["Si", 0.41, 1, 3, 2.37, 2.42, 16.9, 0.3], ["Ni", -0.72, 1, 6, 2.2, 2.27, 12.4, -0.91], ["Si", -0.94, 1, 3, 2.24, 2.28, 14.3, 0.33], ["Si", -0.81, 1, 4, 2.37, 2.54, 16.0, 0.32], ["Si", 0.32, 1, 3, 2.27, 2.31, 14.7, 0.31], ["Si", -0.48, 1, 3, 2.28, 2.3, 15.2, 0.42], ["Si", 0.9, 1, 4, 2.2, 2.27, 13.2, 0.5], ["Ni", 0.84, 1, 8, 2.31, 2.38, 12.2, -0.67], ["Ni", -0.99, 1, 7, 2.3, 2.34, 12.5, -0.72], ["Si", -0.73, 1, 3, 2.33, 2.36, 15.7, 0.27], ["Ni", "bulk", null, 8, 2.33, 2.33, 11.0, -0.98], ["Si", "bulk", null, 4, 2.33, 2.33, 14.0, 0.49]]}, "r²SCAN_other_forms": [{"repeat_in_coincidence_cells": 1, "boundary_energy_J_m2": 1.066, "excess_volume_A3_per_A2": 0.32}, {"repeat_in_coincidence_cells": 1, "boundary_energy_J_m2": 1.073, "excess_volume_A3_per_A2": 0.35}], "r²SCAN_structure": {"about": "The relaxed bicrystal, in Cartesian Å. One boundary lies at z = 13.41, and the other at about 0.", "cell": [[6.597, 0.0, 0.0], [2.199, 11.841, 0.0], [0.0, 0.0, 26.81]], "atoms": ["Si 8.49 11.64 0.32", "Si 1.04 2.28 0.41", "Ni 5.29 1.83 0.50", "Si 4.26 3.88 0.59", "Ni 2.00 0.16 0.84", "Si 5.30 9.94 0.90", "Si 1.97 7.89 1.07", "Ni 7.48 9.98 1.52", "Si 4.15 0.26 1.68", "Si 5.30 6.16 1.74", "Ni 4.16 8.24 1.95", "Si 1.87 4.16 1.96", "Si 3.06 10.27 2.19", "Ni 7.49 6.28 2.49", "Si 5.30 2.42 2.68", "Si 6.41 8.32 2.68", "Ni 4.15 4.49 2.81", "Si 3.06 6.54 3.09", "Si 1.92 0.66 3.11", "Ni 0.83 2.65 3.54", "Si 6.37 4.66 3.64", "Si 7.45 10.63 3.70", "Ni 4.13 0.81 3.95", "Si 3.04 2.88 4.07", "Si 4.15 8.78 4.17", "Ni 3.05 10.82 4.45", "Si 7.47 6.93 4.66", "Si 6.34 1.02 4.67", "Ni 6.35 8.98 4.93", "Si 4.15 5.10 5.07", "Si 5.24 11.03 5.16", "Ni 3.06 7.14 5.41", "Si 1.96 9.18 5.67", "Si 0.84 3.28 5.69", "Ni 6.32 5.33 5.91", "Si 4.13 1.44 6.17", "Si 5.24 7.36 6.17", "Ni 3.06 3.50 6.37", "Si 1.94 5.53 6.64", "Si 3.04 11.45 6.67", "Ni 6.33 1.64 6.92", "Si 5.24 3.68 7.13", "Si 6.35 9.62 7.17", "Ni 5.24 11.63 7.42", "Si 1.95 1.84 7.61", "Si 3.06 7.77 7.66", "Ni 1.97 9.80 7.91", "Si 7.44 11.84 8.15", "Si 6.34 5.95 8.15", "Ni 5.24 8.00 8.41", "Si 3.03 4.13 8.63", "Si 4.14 10.05 8.74", "Ni 1.92 6.17 8.91", "Si 6.33 2.26 9.16", "Si 7.43 8.22 9.19", "Ni 5.24 4.32 9.33", "Si 4.15 6.34 9.61", "Si 3.01 0.42 9.70", "Ni 1.94 2.48 9.78", "Si 7.43 4.48 10.17", "Si 8.52 10.42 10.20", "Ni 5.23 0.59 10.33", "Si 4.12 2.67 10.53", "Si 5.23 8.63 10.67", "Ni 4.13 10.68 11.00", "Si 1.88 6.72 11.20", "Si 0.84 0.93 11.27", "Ni 7.39 8.79 11.45", "Si 5.23 4.91 11.62", "Ni 4.11 6.95 11.80", "Si 6.30 10.87 11.90", "Si 3.01 8.94 12.04", "Ni 7.39 5.02 12.42", "Si 5.16 1.25 12.47", "Si 1.76 2.87 12.60", "Si 6.35 7.11 12.68", "Ni 4.11 3.25 12.68", "Si 3.04 5.25 12.92", "Si 0.30 0.20 13.72", "Si 7.75 9.56 13.81", "Ni 3.50 10.01 13.90", "Si 4.53 7.96 14.00", "Ni 6.79 11.69 14.24", "Si 3.50 1.90 14.31", "Si 6.83 3.95 14.47", "Ni 1.31 1.86 14.92", "Si 4.64 11.58 15.08", "Si 3.49 5.68 15.15", "Ni 4.64 3.61 15.35", "Si 6.92 7.68 15.36", "Si 5.74 1.57 15.60", "Ni 1.31 5.57 15.90", "Si 3.50 9.42 16.08", "Si 2.38 3.52 16.09", "Ni 4.65 7.35 16.21", "Si 5.74 5.30 16.49", "Si 6.88 11.18 16.52", "Ni 7.96 9.19 16.95", "Si 2.43 7.18 17.04", "Si 1.35 1.22 17.10", "Ni 4.66 11.03 17.36", "Si 5.75 8.96 17.48", "Si 4.65 3.06 17.57", "Ni 5.75 1.02 17.85", "Si 1.33 4.91 18.07", "Si 2.46 10.82 18.08", "Ni 2.44 2.86 18.34", "Si 4.65 6.74 18.48", "Si 3.56 0.81 18.57", "Ni 5.73 4.70 18.81", "Si 6.84 2.66 19.07", "Si 7.96 8.56 19.10", "Ni 2.47 6.51 19.31", "Si 4.66 10.40 19.57", "Si 3.55 4.48 19.58", "Ni 5.74 8.34 19.77", "Si 6.86 6.31 20.05", "Si 5.75 0.39 20.08", "Ni 2.47 10.21 20.32", "Si 3.55 8.16 20.53", "Si 2.45 2.23 20.57", "Ni 3.56 0.21 20.82", "Si 6.85 10.00 21.02", "Si 5.74 4.07 21.06", "Ni 6.83 2.04 21.32", "Si 1.36 0.00 21.55", "Si 2.46 5.89 21.56", "Ni 3.55 3.84 21.82", "Si 5.77 7.71 22.04", "Si 4.66 1.79 22.14", "Ni 6.87 5.67 22.31", "Si 2.47 9.58 22.57", "Si 1.37 3.62 22.60", "Ni 3.56 7.52 22.73", "Si 4.65 5.51 23.02", "Si 5.79 11.42 23.10", "Ni 6.86 9.36 23.19", "Si 1.37 7.36 23.57", "Si 0.27 1.42 23.61", "Ni 3.56 11.25 23.73", "Si 4.68 9.17 23.94", "Si 3.57 3.21 24.08", "Ni 4.66 1.16 24.41", "Si 6.91 5.12 24.60", "Si 7.95 10.91 24.67", "Ni 1.40 3.05 24.85", "Si 3.56 6.93 25.02", "Ni 4.69 4.89 25.20", "Si 2.50 0.97 25.30", "Si 5.79 2.90 25.45", "Ni 1.41 6.82 25.82", "Si 3.64 10.59 25.87", "Si 7.04 8.97 26.00", "Si 2.44 4.74 26.08", "Ni 4.69 8.59 26.09", "Si 5.75 6.59 26.33"]}, "run_times": ["search for the boundary's low forms, on the learned potential NEP89 (in LAMMPS) and the learned potential PET-MAD, 4 runs: 1,447 to 1,961 s each on 16 vCPUs (AMD EPYC, Intel Xeon).", "r²SCAN relaxation of the bulk, in our DFT code (3 atoms): 19 s on 16 vCPUs (AMD EPYC).", "r²SCAN relaxation of one form of the boundary, with single points of it and of the perfect crystal, in our DFT code, 4 runs (138 to 156 atoms): 249 to 365 s each on 32 vCPUs (AMD EPYC, Intel Xeon).", "r²SCAN single points of the bicrystal and the perfect crystal, in our DFT code, 3 runs (144 to 156 atoms): 569 to 1,518 s each on 32 vCPUs (AMD EPYC, Intel Xeon).", "search for the weakest cut, on the learned potential PET-MAD (156 atoms): 161 s on 16 vCPUs (Intel Xeon).", "r²SCAN relaxation and single point of the cleaved cell, in our DFT code (156 atoms): 678 s on 32 vCPUs (AMD EPYC).", "PBEsol relaxation of the bulk, in our DFT code (3 atoms): 17 s on 16 vCPUs (AMD EPYC).", "PBEsol single points of the bicrystal and the perfect crystal, in our DFT code (156 atoms): 833 s on 32 vCPUs (Intel Xeon).", "PBEsol single point of the cleaved cell, in our DFT code (156 atoms): 284 s on 32 vCPUs (AMD EPYC).", "RPBE relaxation of the bulk, in our DFT code (3 atoms): 24 s on 16 vCPUs (AMD EPYC).", "RPBE single points of the bicrystal and the perfect crystal, in our DFT code (156 atoms): 1,341 s on 32 vCPUs (Intel Xeon).", "RPBE single point of the cleaved cell, in our DFT code (156 atoms): 319 s on 32 vCPUs (AMD EPYC)."]}